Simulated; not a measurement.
{"formula": "FrAg3S2", "space_group": "P-3m1", "property": "orbital make-up of the electronic states", "method": {"name": "r²SCAN+rVV10, with Löwdin's projections of the states", "program": "our DFT code", "known_error": "In our tests on 61 crystals, our DFT code and VASP agreed within 0.05 eV on a centre and 1 point on a share nine times in ten, but another choice of orbitals often changes a share by 10 to 60% of itself, and typically moves a centre by 0.1 eV, or by 0.3 for an early metal's d and 0.7 for a metal's p."}, "notes": ["Our DFT code projects the states on free atoms' orbitals, made orthogonal by Löwdin's method, and our own script averages over energy, so counts and shares are approximate.", "A shell's centre is the mean energy of the middle 80% of its filled states, over all its element's atoms, and its marks are the means around their 10% and 90% points. Its count includes its share of the bonds, so a formally empty shell has one too.", "Energies are from the valence-band top, and states are counted down to −12 eV, or −17 for S 3p. A shell may have gaps between its marks, so its centre is a mean and needn't be a level. Weight in a distant band can pull a mark far out, and the centre too.", "The shares of the highest filled and the lowest empty state are means over any states that are degenerate with them. Those within 0.3 eV can differ, since a flatter band nearby can outweigh that state.", "The values leave out spin–orbit coupling.", "The remaining notes are on the crystal's structure and ground state.", "Nearly all the compounds of Fr from which the hull is built are copies of like elements' compounds, so a missing competing phase is likelier than usual.", "r²SCAN+rVV10 puts Cu's and Ag's filled d levels too high, so such a compound's gap is typically 0.6 to 1.1 eV too narrow, and can close."], "caution": "Some of these results are doubtful; see the notes after them.", "structure": {"cell": {"a": 5.943, "c": 5.878}, "sites": [["Fr", "1a", 0, 0, 0], ["Ag", "3f", 0.5, 0, 0.5], ["S", "2d", "1/3", "2/3", 0.2197]], "relaxed_in": "r²SCAN+rVV10", "starting_structure": "a guess, made by putting other elements into another crystal's structure, with its cell estimated from like compounds, by learned potentials and a fit to DFT's volumes"}, "values": {"filled_shells": {"Ag 4d": {"electrons_per_atom": 9.7, "centre_eV": -3.73, "lower_mark_eV": -5.0, "upper_mark_eV": -2.3}, "S 3p": {"electrons_per_atom": 4.9, "centre_eV": -2.37, "lower_mark_eV": -5.3, "upper_mark_eV": -0.8}}, "shares_within_0.3_eV_of_the_valence_band_top_percent": {"S 3p": 50, "Ag 4d": 35, "the rest": 15}, "shares_within_0.3_eV_of_the_conduction_band_bottom_percent": {"S 3p": 11, "Ag 4d": 3, "the rest": 86}, "shares_of_the_highest_filled_state_percent": {"S 3p": 51, "Ag 4d": 35, "the rest": 14}, "shares_of_the_lowest_empty_state_percent": {"S 3p": 3, "Ag 4d": 1, "the rest": 96}}, "ground_state": {"method": "r²SCAN+rVV10", "program": "our DFT code", "energy_above_hull_meV_per_atom": 19, "magnetic_order": "none"}, "notes_on_the_results": {"notes": ["The rest of the states lies in shells that aren't named, such as most elements' outer s, or in no orbital, as between the atoms. At the conduction-band bottom it is so large that the named shells are a poor description. Most metals' empty p shells aren't projected on, so their neighbours' counts and shares take in part of that weight.", "The remaining notes are on the crystal's structure and ground state.", "The crystal lies 19 meV per atom above another structure of this formula, one built by analogy with a form of CsAg₃S₂, in space group C2/m."]}, "run_times": {"this_property": ["Our DFT code, r²SCAN+rVV10 single point with density of states (6 atoms, 5×5×5 k-mesh, 1,210-point k-mesh for the density of states): 8 s on 16 vCPUs (AMD EPYC)."]}}